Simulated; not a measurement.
{"title": "Na dissolved in Ta₂AlC", "series": ["Guests in Ta₂AlC, between the sites", "Guests in Ta₂AlC, on the Al site", "Guests in Ta₂AlC, on the Ta site", "Na in conducting carbides, between the sites", "Na in conducting carbides, on a metal's site"], "method": "Plane-wave PAW DFT in our DFT code, in a neutral periodic cell of the ideal crystal, of fixed size, at 0 K, with no zero-point energy or spin–orbit coupling. The learned potential PET-OMat-S 1.0 proposed starting structures, and gives none of the values. r²SCAN relaxed them with quicker settings: a 2×2×2 k-mesh, a smearing of 0.2 eV, coarser grids, larger cores for a host's late metals, and plane waves that fade out around 390 eV. r²SCAN's energies are single points at those structures, on a 6×6×5 mesh (interpolated from a coarser one) with that cutoff at 390 eV and a search for lower electronic and magnetic states, and are extrapolated from a smearing of 0.1 eV to none. PBEsol, RPBE and optB86b-vdW gave single points on the coarse mesh, with spin only where r²SCAN has moments and with those structures stretched to each one's own lattice, and take r²SCAN's correction for the mesh. Tantalum has 13 valence electrons.", "definitions": "A solution energy is that of putting one guest atom in the crystal, and is positive where that costs energy. The guest comes from body-centred cubic Na. A removed host atom joins its own pure element (body-centred cubic Ta; face-centred cubic Al; diamond), so energies for different sites aren't for one equilibrium. A relaxation volume is by how much the defect would swell the crystal at a fixed shape (which the bulk modulus also assumes), from the cell's pressure. The strain energy is roughly what that swelling would take off the solution energy, and hasn't been taken off.", "known_errors": "These solution energies haven't been checked against measurements. In tests, a final mesh 1.6 times as dense moved 9 solution energies by 0.03 eV on average (0.9% of their size, and 0.06 eV at most). Cells of twice the size moved 15 solution energies by 0.05 eV on average (1.4% of their size, and 0.19 eV at most). VASP in our DFT code's place moved 9 solution energies by 0.01 eV on average (0.3% of their size, and 0.03 eV at most).", "host": {"name": "Ta₂AlC", "structure": "layered MAX phase", "space_group": "P6_3/mmc (194)", "r²SCAN lattice constants, Å": [3.076, 3.076, 13.93], "r²SCAN bulk modulus, GPa": 205, "supercell": "128 sites, at least 12.3 Å from their images", "formation energy, eV per atom": {"r²SCAN": -0.62, "PBEsol": -0.58, "RPBE": -0.56, "optB86b-vdW": -0.57}}, "sites": {"on the Ta site": {"solution energy, eV": {"against pure Ta": {"r²SCAN": 2.99, "PBEsol": 3.27, "RPBE": 3.05, "optB86b-vdW": 3.02}}, "agreement": "r²SCAN, PBEsol, RPBE and optB86b-vdW put it from 2.99 to 3.27 eV, a spread of 9% of r²SCAN's value.", "in r²SCAN": {"guest's nearest atoms' distances, Å": {"C": [2.33, 2.33, 2.33], "Al": [2.78, 2.78, 2.78]}, "guest's moment, μB": 0.0, "relaxation volume, Å³": 4.7, "those distances in the perfect crystal, Å": {"C": [2.18, 2.18, 2.18]}, "guest's distance from the site, Å": 0.16, "largest move of a host atom, Å": 0.06, "strain energy of the fixed cell, eV": 0.01, "atoms around the guest (x y z from it, Å)": "C 1.59 0.92 -1.43; C -1.59 0.92 -1.43; C 0.00 -1.83 -1.44; Al -1.58 -0.91 2.09; Al 1.58 -0.91 2.09; Al 0.00 1.83 2.09; Ta 1.55 2.65 -0.18; Ta -1.55 2.65 -0.18; Ta 3.07 0.02 -0.19; Ta -3.07 0.02 -0.19; Ta -1.52 -2.67 -0.19; Ta 1.52 -2.67 -0.19; Ta 1.51 -0.87 -2.65; Ta -1.51 -0.87 -2.65; Ta 0.00 1.76 -2.64"}}, "on the Al site": {"solution energy, eV": {"against pure Al": {"r²SCAN": 2.8, "PBEsol": 2.84, "RPBE": 2.79, "optB86b-vdW": 2.75}}, "agreement": "r²SCAN, PBEsol, RPBE and optB86b-vdW put it from 2.75 to 2.84 eV, a spread of 3% of r²SCAN's value.", "in r²SCAN": {"guest's nearest atoms' distances, Å": {"Ta": [2.91, 2.91, 2.91, 2.91, 2.91, 2.91], "Al": [3.05, 3.05, 3.05, 3.05, 3.05, 3.05]}, "guest's moment, μB": 0.0, "relaxation volume, Å³": 6.0, "those distances in the perfect crystal, Å": {"Ta": [2.85, 2.85, 2.85, 2.85, 2.85, 2.85], "Al": [3.08, 3.08, 3.08, 3.08, 3.08, 3.08]}, "guest's distance from the site, Å": 0.0, "largest move of a host atom, Å": 0.06, "strain energy of the fixed cell, eV": 0.01, "atoms around the guest (x y z from it, Å)": "Ta 1.56 0.90 2.28; Ta -1.56 0.90 -2.28; Ta 1.56 0.90 -2.28; Ta -1.56 0.90 2.28; Ta 0.00 -1.81 2.28; Ta 0.00 -1.81 -2.28; Al 3.05 0.04 0.00; Al -3.05 0.04 0.00; Al 1.49 -2.66 0.00; Al -1.49 -2.66 0.00; Al 1.55 2.63 0.00; Al -1.55 2.63 0.00"}}, "added, as an interstitial": {"solution energy, eV": {"r²SCAN": 4.77, "PBEsol": 4.73, "RPBE": 4.8, "optB86b-vdW": 4.63}, "agreement": "r²SCAN, PBEsol, RPBE and optB86b-vdW put it from 4.63 to 4.80 eV, a spread of 4% of r²SCAN's value.", "in r²SCAN": {"form": "The guest is on a site of Al, 0.67 Å from its centre. An atom of Al lies off the sites, 2.29 Å from the guest.", "guest's nearest atoms' distances, Å": {"Al": [2.29, 2.65, 2.67], "Ta": [2.62, 2.62]}, "guest's moment, μB": 0.0, "relaxation volume, Å³": 15.6, "atoms around the guest (x y z from it, Å)": "Al 0.03 2.29 0.00; Ta 0.03 -1.20 -2.33; Ta 0.03 -1.20 2.33; Al -1.53 -2.16 0.00; Al 1.58 -2.14 0.00; Ta -1.52 1.57 2.22; Ta -1.52 1.57 -2.22; Al -3.08 0.65 0.00; Ta 1.58 1.57 -2.22; Ta 1.58 1.57 2.22; Al 3.13 0.64 0.00", "strain energy of the fixed cell, eV": 0.09}}}, "run_times": ["r²SCAN relaxation of the perfect supercell, in our DFT code (128 atoms): 80 s on 16 vCPUs (AMD EPYC).", "r²SCAN single points at the full cutoff, on the fine mesh with a search for lower electronic states, and on the coarse mesh, in our DFT code (128 atoms): 468 s on 32 vCPUs (AMD EPYC).", "single points in PBEsol, RPBE, optB86b-vdW, in our DFT code (128 atoms): 204 s on 8 vCPUs (AMD EPYC).", "relaxations of a reference crystal or molecule in each functional, in our DFT code, 10 runs (1 to 8 atoms): 4 to 43 s each on 8 vCPUs (AMD EPYC, Intel Xeon).", "a search for single sites' forms with the learned potential PET-OMat-S 1.0, which only proposes structures, 2 runs (128 atoms): 74 to 109 s each on 4 vCPUs (AMD EPYC).", "r²SCAN relaxations of one site, in our DFT code, 2 runs (128 atoms): 123 to 143 s each on 8 vCPUs (AMD EPYC 9755).", "r²SCAN single points at the full cutoff, on the fine mesh with a search for lower electronic states, and on the coarse mesh, in our DFT code, 6 runs (128 to 129 atoms): 29 to 45 s each on one H100.", "single points in PBEsol, RPBE, optB86b-vdW, in our DFT code, 3 runs (128 to 129 atoms): 10 to 47 s each on one H100.", "a search for forms and paths with the learned potential PET-OMat-S 1.0, which only proposes structures, 2 runs (129 atoms): 1,819 to 1,959 s each on 8 vCPUs (AMD EPYC).", "a stretch of the search for the lowest path, which is many r²SCAN relaxations and elastic bands, in our DFT code (129 atoms): 1,144 s on one H100."]}